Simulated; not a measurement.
{"property": "segregation of a dopant, solute or vacancy to a planar fault", "host": "Ru", "host_structure": "fcc", "fault": "intrinsic stacking fault on (1 1 1)", "guest": "interstitial F", "series": ["Interstitials at the intrinsic stacking fault on (1 1 1) in fcc Ru"], "definition": "A segregation energy is that of the cell with the guest at a site, less that with it at the reference, 10.4 Å from the fault's middle. A negative one means that the fault binds the guest.", "method": "r²SCAN in VASP 6.6.1, with plane waves and PAW, in a fixed periodic cell of 132 sites, in which the faults lie 24 Å apart and the guest 9.3 Å from its images. The learned potential PET-MAD, which knows no charge, relaxed 12 starts, in the empty spheres near the fault and far from it. r²SCAN relaxed every atom from 5 starts, among them the potential's lowest forms, with no shake to break a start's symmetry. It took the PAW files Ru and F, and our own optimiser moved the atoms. Any Bader charges are critic2's, on VASP's grid, and any moments are within the PAW spheres. The plane waves had a cutoff of 500 eV, with Gaussian smearing of 0.2 eV, and energies are taken to zero width. It was relaxed on 4×4×1 k-points, and its energy is on 7×7×2. Each final structure was run with and without spin, on the coarser mesh, and the lower state kept. PBEsol and RPBE repeated the main sites as single points on r²SCAN's structures, at 500 and 500 eV. The structures were scaled by 0.993 for PBEsol and 1.009 for RPBE, which brings the pure host to that functional's own volume. There is no spin–orbit coupling, and no vibration or temperature. Neighbours are listed out to 3.27 Å, or to 1.22 times the nearest one's distance if that is more. The clean fault's and the perfect crystal's values are from smaller cells, with their own meshes and cutoffs.", "known_errors": "These segregation energies haven't been checked against measurements. Wider or longer cells, or denser k-meshes, moved the energies of ten substitutional solutes in nonmagnetic elemental metals by 0.005 eV (5%) on average, and at most by 0.02. Larger cells weren't tried in compounds. A search with three times the starts and no symmetry changed one of 13 cases drawn at random, none of them an interstitial, by over 0.01 eV. That was Ni in TiN, by 0.06, which can leave its site in several directions. A metal's expansion is an estimate, corrected by the finer mesh's stress and a guessed stiffness, and can differ by 0.05 Å from its relaxed structure's. Any checks and tests that are quoted were made in another program, our DFT code, on like cells. On six nonmagnetic solutes in metals, the two programs' segregation energies differed on average by 0.005 eV (6%) in r²SCAN, and 0.006 (9%) in PBEsol and RPBE.", "segregation_energy_on_the_lowest_site_found_in_the_fault's_own_layers_eV": {"r2SCAN": 0.264, "PBEsol": 0.247, "RPBE": 0.237}, "agreement": "The methods agree on the sign. They span 0.027, or 11% of their mean size.", "lowest_site_near_the_fault": {"height_ang": -4.83, "segregation_energy_eV": {"r2SCAN": -0.017, "PBEsol": -0.027, "RPBE": -0.016}}, "sites": [{"height_ang": -2.49, "segregation_energy_eV": {"r2SCAN": 1.311}, "r2SCAN": {"neighbours_ang": "3 Ru at 2.031, 3 Ru at 2.282, 1 Ru at 2.992, 3 Ru at 3.166", "bader_charge_e": -0.7, "segregation_on_the_coarser_mesh_eV": 1.422}}, {"height_ang": -2.7, "segregation_energy_eV": {"r2SCAN": 0.264, "PBEsol": 0.247, "RPBE": 0.237}, "r2SCAN": {"neighbours_ang": "1 Ru at 1.987, 3 Ru at 1.993, 3 Ru at 3.107, 6 Ru at 3.136, 3 Ru at 3.156", "bader_charge_e": -0.7, "segregation_on_the_coarser_mesh_eV": 0.349}}, {"height_ang": -4.83, "segregation_energy_eV": {"r2SCAN": -0.017, "PBEsol": -0.027, "RPBE": -0.016}, "r2SCAN": {"neighbours_ang": "1 Ru at 1.977, 3 Ru at 1.996, 3 Ru at 3.120, 6 Ru at 3.129, 3 Ru at 3.189", "bader_charge_e": -0.6, "segregation_on_the_coarser_mesh_eV": 0.04}}, {"height_ang": -10.36, "role": "the reference", "stands_at_eV": 0.0, "r2SCAN": {"neighbours_ang": "1 Ru at 1.989, 3 Ru at 1.996, 3 Ru at 3.115, 6 Ru at 3.125, 3 Ru at 3.191", "bader_charge_e": -0.6}}, {"height_ang": -10.87, "segregation_energy_eV": {"r2SCAN": 0.96}, "r2SCAN": {"neighbours_ang": "3 Ru at 2.141, 3 Ru at 2.148", "bader_charge_e": -0.7, "segregation_on_the_coarser_mesh_eV": 0.983}}], "relaxation_volume_at_the_reference_from_the_cell's_pressure_r2SCAN_ang3": 13.7, "clean_fault_r2SCAN": {"energy_mJ_per_m2": -605, "expansion_along_the_normal_ang": -0.1, "volume_for_each_site_ang3": 13.51}, "perfect_crystal_r2SCAN": {"space_group": "Fm-3m (225)", "unstrained_cell_to_which_the_indices_refer": {"a_ang": 3.786, "b_ang": 3.786, "c_ang": 3.786, "alpha": 90.0, "beta": 90.0, "gamma": 90.0}, "bulk_modulus_at_fixed_shape_and_sites_GPa": 333}, "structures_r2SCAN": {"about": "The atoms are those nearest the guest, in Å from it, with z along the fault's normal.", "cell_ang": [[8.031, -4.637, 0.0], [0.0, 9.273, 0.0], [0.0, 0.0, 23.945]], "at_a_height_of_-2.7_ang": ["F 0.000 0.000 0.000", "Ru 0.000 0.000 1.987", "Ru 1.620 0.935 -0.688", "Ru 0.000 -1.870 -0.688", "Ru -1.620 0.935 -0.688", "Ru -2.653 -1.532 -0.517", "Ru 2.653 -1.532 -0.517", "Ru 0.000 3.064 -0.517", "Ru 1.348 2.302 1.649", "Ru 2.667 0.016 1.649", "Ru -1.319 -2.318 1.649", "Ru 1.319 -2.318 1.649", "Ru -2.667 0.016 1.649", "Ru -1.348 2.302 1.649", "Ru -1.334 -0.770 -2.755", "Ru 0.000 1.541 -2.755", "Ru 1.334 -0.770 -2.755", "Ru 1.387 0.801 3.834", "Ru 0.000 -1.602 3.834", "Ru -1.387 0.801 3.834", "Ru 1.327 -3.927 -0.518", "Ru -2.737 3.113 -0.518", "Ru 2.705 1.562 -2.802", "Ru 0.000 -3.123 -2.802", "Ru -2.705 1.562 -2.802", "Ru -2.678 -1.546 3.770", "Ru 2.678 -1.546 3.770", "Ru 0.000 3.092 3.770", "Ru -4.002 -2.311 1.651", "Ru 0.000 4.622 1.651"], "at_the_reference": ["F 0.000 0.000 0.000", "Ru 0.000 0.000 -1.989", "Ru -1.612 -0.931 0.722", "Ru 1.612 -0.931 0.722", "Ru 0.000 1.861 0.722", "Ru 2.651 1.531 0.573", "Ru 0.000 -3.062 0.573", "Ru -2.651 1.531 0.573", "Ru 1.341 2.317 -1.613", "Ru 2.677 0.002 -1.613", "Ru -1.336 -2.320 -1.613", "Ru 1.336 -2.320 -1.613", "Ru -2.677 0.002 -1.613", "Ru -1.341 2.317 -1.613", "Ru 1.337 0.772 2.793", "Ru 0.000 -1.544 2.793", "Ru -1.337 0.772 2.793", "Ru 1.389 0.802 -3.852", "Ru 0.000 -1.604 -3.852", "Ru -1.389 0.802 -3.852", "Ru 2.729 -3.111 0.575", "Ru -1.330 3.919 0.575", "Ru -2.702 -1.560 2.844", "Ru 2.702 -1.560 2.844", "Ru 0.000 3.120 2.844", "Ru 4.001 2.310 -1.612", "Ru 0.000 -4.620 -1.612", "Ru -4.001 2.310 -1.612", "Ru -2.686 -1.551 -3.809", "Ru 2.686 -1.551 -3.809"]}, "run_times": ["r²SCAN relaxation of the perfect crystal, in VASP (1 atoms): 294 s on 16 vCPUs (AMD EPYC).", "r²SCAN relaxation of a fault, with single points of it and of the perfect crystal, in VASP (11 atoms): 1,839 s on 32 vCPUs (AMD EPYC).", "a search of a guest's sites and forms on the learned potential PET-MAD (132 atoms): 51 s on 16 vCPUs (AMD EPYC).", "r²SCAN runs of the wide cell without a guest, in VASP, 2 runs (132 atoms): 6,886 to 8,462 s each on 32 vCPUs (AMD EPYC).", "r²SCAN relaxation and single point of a guest at one site, in VASP, 5 runs (133 atoms): 13,929 to 24,519 s each on 32 vCPUs (AMD EPYC).", "PBEsol search for the perfect crystal's volume, in VASP (1 atoms): 49 s on 16 vCPUs (AMD EPYC).", "PBEsol single points on r²SCAN's structures, in VASP, 3 runs (133 atoms): 5,995 to 6,066 s each on 32 vCPUs (AMD EPYC).", "RPBE search for the perfect crystal's volume, in VASP (1 atoms): 65 s on 16 vCPUs (AMD EPYC).", "RPBE single points on r²SCAN's structures, in VASP, 3 runs (133 atoms): 5,159 to 7,327 s each on 32 vCPUs (AMD EPYC, Intel Xeon)."]}